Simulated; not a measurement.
{"property": "segregation of a dopant, solute or vacancy to a planar fault", "host": "ZnO", "host_structure": "wurtzite", "fault": "inversion domain boundary of the type IDB* on (1 0 -1 0)", "guest": "As on a site of O, at a charge of −1", "series": ["Guests on sites of O at the inversion domain boundary of the type IDB* on (1 0 -1 0) in wurtzite ZnO"], "definition": "A segregation energy is that of the cell with the guest at a site, less that with it at the reference, 7.5 Å from the fault's middle. A negative one means that the fault binds the guest. The two elements change places across the boundary, and one side is shifted by c/2, so that as built no like atoms bond. The cell has a uniform background of opposite charge, and no free carriers. The record is for this charge alone, which needn't be the stable one.", "method": "r²SCAN, with plane waves and PAW, in a fixed periodic cell of 288 sites, in which the faults lie 17 Å apart and the guest 9.7 Å from its images. The learned potential PET-MAD, which knows no charge, relaxed 24 starts, with the guest or its neighbours pushed off each site. r²SCAN relaxed every atom, from each ideal site and from a form off it, shaken and without symmetry. The plane waves faded out smoothly about a cutoff of 540 eV, with Gaussian smearing of 0.01 eV, and energies are taken to zero width. The k-mesh was 2×2×1, shifted off Γ. The DFT code's search for lower electronic states ran on each final structure, and included magnetic ones. HSE06 and PBEsol repeated the main sites as single points on r²SCAN's structures, at 510 and 510 eV. The structures were scaled by 0.999 for PBEsol, which brings the pure host to that functional's own volume. There is no spin–orbit coupling, and no vibration or temperature. Neighbours are listed out to 2.40 Å, or to 1.22 times the nearest one's distance if that is more.", "known_errors": "No segregation energy has been checked against a measurement. Wider or longer cells moved ten guests' energies by 0.003 eV (3%) on average, and at most by 0.019. A search with about three times the starts, and harder shakes, changed one of 32 cases drawn at random by over 0.01 eV: an interstitial H, by 0.08. None of those guests had a lone pair.", "segregation_energy_on_the_site_nearest_the_fault's_middle_eV": {"r2SCAN": 0.078, "HSE06": 0.096, "PBEsol": 0.065}, "agreement": "The methods agree on the sign. They span 0.031, or 39% of their mean size.", "lowest_site_near_the_fault": {"height_ang": -1.9, "segregation_energy_eV": {"r2SCAN": -0.039, "HSE06": -0.022, "PBEsol": -0.015}}, "sites": [{"height_ang": -0.98, "segregation_energy_eV": {"r2SCAN": 0.078, "HSE06": 0.096, "PBEsol": 0.065}, "r2SCAN": {"without_the_guest": {"neighbours_ang": "2 Zn at 1.952, 1 Zn at 1.969, 1 Zn at 2.029", "bader_charge_e": -1.3}, "neighbours_ang": "2 Zn at 2.277, 1 Zn at 2.286, 1 Zn at 2.381, 1 Zn at 2.659", "move_off_the_site_ang": 0.35, "bader_charge_e": -0.96, "gap_on_a_mesh_that_misses_the_band_edges_eV": 0.59}}, {"height_ang": -1.9, "segregation_energy_eV": {"r2SCAN": -0.039, "HSE06": -0.022, "PBEsol": -0.015}, "r2SCAN": {"without_the_guest": {"neighbours_ang": "2 Zn at 1.951, 1 Zn at 1.976, 1 Zn at 1.981", "bader_charge_e": -1.29}, "neighbours_ang": "2 Zn at 2.266, 1 Zn at 2.293, 1 Zn at 2.300", "move_off_the_site_ang": 0.09, "bader_charge_e": -0.91, "gap_on_a_mesh_that_misses_the_band_edges_eV": 0.71}}, {"height_ang": -3.77, "segregation_energy_eV": {"r2SCAN": 0.029}, "r2SCAN": {"without_the_guest": {"neighbours_ang": "2 Zn at 1.969, 2 Zn at 1.977", "bader_charge_e": -1.29}, "neighbours_ang": "2 Zn at 2.278, 1 Zn at 2.290, 1 Zn at 2.298", "move_off_the_site_ang": 0.06, "bader_charge_e": -0.92, "gap_on_a_mesh_that_misses_the_band_edges_eV": 0.61}}, {"height_ang": -4.7, "segregation_energy_eV": {"r2SCAN": 0.001}, "r2SCAN": {"without_the_guest": {"neighbours_ang": "3 Zn at 1.970, 1 Zn at 1.979", "bader_charge_e": -1.29}, "neighbours_ang": "2 Zn at 2.279, 1 Zn at 2.284, 1 Zn at 2.298", "move_off_the_site_ang": 0.09, "bader_charge_e": -0.92, "gap_on_a_mesh_that_misses_the_band_edges_eV": 0.66}}, {"height_ang": -6.57, "segregation_energy_eV": {"r2SCAN": 0.005}, "r2SCAN": {"without_the_guest": {"neighbours_ang": "3 Zn at 1.971, 1 Zn at 1.978", "bader_charge_e": -1.29}, "neighbours_ang": "2 Zn at 2.279, 1 Zn at 2.285, 1 Zn at 2.299", "move_off_the_site_ang": 0.08, "bader_charge_e": -0.92, "gap_on_a_mesh_that_misses_the_band_edges_eV": 0.64}}, {"height_ang": -7.5, "role": "the reference", "stands_at_eV": 0.0, "r2SCAN": {"without_the_guest": {"neighbours_ang": "3 Zn at 1.970, 1 Zn at 1.979", "bader_charge_e": -1.29}, "neighbours_ang": "2 Zn at 2.279, 1 Zn at 2.284, 1 Zn at 2.299", "move_off_the_site_ang": 0.09, "bader_charge_e": -0.92, "gap_on_a_mesh_that_misses_the_band_edges_eV": 0.65}}], "clean_fault_r2SCAN": {"energy_mJ_per_m2": 167, "expansion_along_the_normal_ang": 0.059, "volume_for_each_site_ang3": 11.85}, "perfect_crystal_r2SCAN": {"space_group": "P6_3mc (186)", "unstrained_cell_to_which_the_indices_refer": {"a_ang": 3.236, "b_ang": 3.236, "c_ang": 5.212, "alpha": 90.0, "beta": 90.0, "gamma": 120.0}, "bulk_modulus_at_fixed_shape_and_sites_GPa": 150, "unstrained_gap_eV": 1.26}, "structures_r2SCAN": {"about": "The atoms are those nearest the guest, in Å from it, with z along the fault's normal.", "cell_ang": [[9.707, 0.0, 0.0], [0.0, 10.423, 0.0], [0.0, 0.0, 33.743]], "at_a_height_of_-0.98_ang": ["As 0.000 0.000 0.000", "Zn -1.879 -0.409 -1.219", "Zn 1.879 -0.410 -1.219", "Zn 0.001 0.543 2.221", "Zn 0.000 2.379 -0.090", "Zn 0.000 -2.656 -0.135", "O -1.725 -2.417 -1.169", "O 1.724 -2.417 -1.169", "O 0.001 2.562 1.946", "O 3.325 0.346 -0.138", "O -3.326 0.346 -0.138", "O -1.691 -0.181 2.940", "O 1.692 -0.181 2.940", "O 0.001 -2.838 1.885", "O -1.690 0.313 -3.053", "O 1.689 0.313 -3.053", "O -1.617 3.027 -1.052", "O 1.617 3.028 -1.052"], "at_the_reference": ["As 0.000 0.000 0.000", "Zn 1.831 -0.779 1.112", "Zn -1.831 -0.779 1.112", "Zn 0.000 -0.777 -2.148", "Zn 0.000 2.299 0.017", "Zn 0.000 -3.093 0.014", "O 3.323 -0.037 0.035", "O -3.323 -0.037 0.035", "O 0.000 2.744 -1.936", "O 1.678 2.746 1.001", "O -1.678 2.746 1.001", "O 1.677 -0.050 -2.943", "O -1.677 -0.050 -2.943", "O 0.000 -2.767 -1.964", "O 1.694 -2.769 1.023", "O -1.695 -2.769 1.023", "O 1.698 -0.052 2.966", "O -1.698 -0.052 2.966"]}, "run_times": ["r²SCAN relaxation of the perfect crystal, in the DFT code (4 atoms): 13 s on 8 vCPUs (AMD EPYC).", "a search of a boundary's structures on the learned potential PET-MAD (48 atoms): 48 s on 16 vCPUs (Intel Xeon).", "r²SCAN relaxation of a fault, with single points of it and of the perfect crystal, in the DFT code (48 atoms): 242 s on 16 vCPUs (AMD EPYC).", "a search of a guest's sites and forms on the learned potential PET-MAD (288 atoms): 452 s on 16 vCPUs (AMD EPYC).", "r²SCAN runs of the wide cell without a guest, in the DFT code, 2 runs (288 atoms): 62 to 182 s each on 16 vCPUs (AMD EPYC, Intel Xeon).", "r²SCAN relaxation and single point of a guest at one site, in the DFT code, 12 runs (288 atoms): 836 to 3,374 s each on 16 vCPUs (AMD EPYC, Intel Xeon).", "HSE06 single points on r²SCAN's structures, in the DFT code (288 atoms): 112 s on one H100.", "PBEsol search for the perfect crystal's volume, in the DFT code (4 atoms): 4 s on 8 vCPUs (AMD EPYC).", "PBEsol single points on r²SCAN's structures, in the DFT code, 3 runs (288 atoms): 441 to 943 s each on 16 vCPUs (AMD EPYC 9755, Intel Xeon)."]}